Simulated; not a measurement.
{"subject": "Diffusion of the Ni interstitial along the coincidence interface of Si-terminated NiSi2(111) with O-terminated α-quartz SiO2(0001)", "series": ["Interstitials diffusing along the coincidence interface of Si-terminated NiSi2(111) with O-terminated α-quartz SiO2(0001), in which the moving element changes", "Diffusion of the Ni interstitial along interfaces of NiSi2 (fluorite), in which the liner or cap changes"], "method": "Plane-wave PAW r²SCAN, at a cutoff of 540 eV, with no spin–orbit coupling, zero-point energy, tunnelling or entropy. The periodic cell has 179 sites and one defect, 10.1 Å from its images. Its size is fixed, as are the atoms at its second interface, 16.6 Å away through the NiSi2 and 10.9 Å on the other side. The perfect crystal's cell has 96 sites, and meshes that are about as dense. A learned potential proposed the defect's forms and the hops between them, some of several atoms at once, from 4.5 Å into the NiSi2, where heights are negative, to 1.0 Å beyond the interface. An optimiser of ours then relaxed on r²SCAN's forces the forms that might be lowest, and the forms and saddles of the lowest routes, aiming at 0.03 eV/Å, on 4 k-points and with a Gaussian smearing of 0.25 eV. Those runs had no spin. Hops in which atoms pass from site to site in a ring round the cell, or that take an antisite about half its width from the rest of the defect, were left out. Each relaxed hop was traced from end to end, in steps that move no atom by more than about 1 Å, so a short one may have no points but its ends and its top. No frequencies were calculated. Each energy is a single point on 24 k-points, with a search for lower electronic states, extrapolated from a smearing of 0.15 eV. There the program solves a few k-points and interpolates to the rest, and the search's trials take a coarser mesh. The other methods are such single points on r²SCAN's deciding structures, on 24 k-points, scaled to their own volume of NiSi2: PBEsol (510 eV, lengths × 1.0007) and RPBE (510 eV, lengths × 1.0174). Lengths, charges and moments are r²SCAN's. A route is a chain of hops that carries the defect on without end, at least partly along the named direction, and its migration barrier is its highest point over that defect's lowest form. Forms with Ni on the other element's site, beside an extra atom of that, were sought too, and a barrier counts from one if it's lowest. Hops to them weren't sought systematically, though any that turned up count, and that atom wasn't followed away. The clean interface has the crystal's composition, and a strongly bound defect may mean that a real one doesn't. Each migration barrier counts from the lowest state in its own cell, so where the interface binds the mover it can have a higher one than the crystal and still carry more.", "known_errors": "In random cases without a gap, a second search, twice as hard and on another potential, changed the easiest direction's value by 0.03 eV on average (2% of the mean value), and by over 0.1 eV in 4 of 32, and the other direction's by 0.02 eV on average (1% of the mean value), and by over 0.1 eV in 3 of 32. In tests, mostly of metals' grain boundaries, a new search in a cell of about twice the area changed the easiest direction's value by 0.15 eV on average (8% of the mean value), and by over 0.1 eV in 7 of 12, and the other direction's by 0.13 eV on average (6% of the mean value), and by over 0.1 eV in 3 of 11. One ordered boundary or interface at 0 K isn't a real one, which is more disordered and has many routes. ", "lab_check": "This sort missed its lab check, of activation energies along wires' interfaces. Differences between liners or caps were off by 0.39 eV, or 128% of their measured size. Real liners and caps are often amorphous, and ours are crystals.", "clean_interface": {"method": "r²SCAN", "surface_cells_of_wire_and_partner": [7, 4], "angle_between_their_shortest_lattice_vectors_deg": 19.1, "wire_strain_percent": 0, "partner_principal_strains_percent": [2.4, 2.4], "wire_thickness_A": 16.6, "partner_thickness_A": 10.9, "wire_atoms_in_a_full_layer": 21, "wire_atoms_added_at_the_interface": 6, "wires_outer_layers": [{"atoms": 27, "spacing_from_the_partners_first_layer_A": 3.17}], "pairs_across_the_interface": {"Ni-O": {"shortest_A": 3.16}, "Ni-Si": {"shortest_A": 3.82}, "Si-O": {"shortest_A": 1.61, "within_2.12_A": {"pairs_per_nm2": 9.1, "mean_A": 1.64}}, "Si-Si": {"shortest_A": 3.04}}, "a_layer_of_the_wire": "It has 3 planes, over which its values are means. The outermost plane is 1.77 Å from the partner's first layer.", "work_of_separation_J_m2": 5.64, "parted_face": "The faces keep the interface's own arrangement or number of atoms, so they aren't both perfect.", "work_of_adhesion_against_a_perfect_face_J_m2": 4.92, "work_of_parting_one_layer_within_the_wire_J_m2": 2.64, "bonds_that_the_partners_bare_face_formed_A": {"O-O": [1.61, 1.61, 1.61, 1.62]}, "partner": "Every layer of it has distorted, by 0.22 to 0.83 Å.", "found_by": "learned potentials' searches over translations and the number of the wire's formula units, with the lowest forms relaxed in r²SCAN. The orientation and termination were chosen, and the interface was kept sharp.", "antisites": "The clean interface already has Ni on a site of the crystal's Si (4.9 Å from the plane). Sites here are named by their atoms in the clean cell. So a guest or vacancy in such an atom's place is really on the other sublattice, and its binding includes that antisite's removal, while the other element in its place restores the crystal's order."}, "doubts": ["Some of these results are doubtful; see the notes after them."], "in_the_perfect_crystal": [{"defect": "the Ni interstitial", "searched": {"PET-MAD": {"starts": 144, "forms": 6, "paths": 185}, "r²SCAN": {"forms": 6, "paths": 1}}, "forms": [{"form": "A", "atoms_between_sites": ["Ni"], "Ni_atom_farthest_off_a_site": {"neighbours_A": {"Si": [2.4, 2.4, 2.41, 2.41, 2.41, 2.41, 2.42, 2.42], "Ni": [2.71, 2.71, 2.71, 2.71, 2.72, 2.73]}, "next_atom_beyond_those_A": 4.46, "Voronoi_volume_A3": 10.6, "from_the_nearest_Ni_site_A": 2.68, "Bader_charge_e": -0.12}, "host_atoms_well_off_their_sites": 1, "over_the_lowest_form_eV": {"r²SCAN": 0.0}}, {"form": "B", "antisites": ["Ni on Si"], "atoms_between_sites": ["Si"], "Ni_atom_farthest_off_a_site": {"neighbours_A": {"Si": [2.14, 2.35, 2.35, 2.35], "Ni": [2.31, 2.56, 2.56, 2.56]}, "next_atom_beyond_those_A": 3.06, "Voronoi_volume_A3": 12.9, "from_the_nearest_Ni_site_A": 1.98, "Bader_charge_e": -0.4}, "host_atoms_well_off_their_sites": 2, "over_the_lowest_form_eV": {"r²SCAN": 1.45}}, {"form": "C", "antisites": ["Ni on Si", "Si on Ni"], "atoms_between_sites": ["Ni"], "Ni_atom_farthest_off_a_site": {"neighbours_A": {"Si": [2.28, 2.28, 2.29, 2.3, 2.49, 2.5, 2.57], "Ni": [2.48, 2.54, 2.69, 2.7, 2.78, 2.79]}, "next_atom_beyond_those_A": 3.15, "Voronoi_volume_A3": 10.5, "from_the_nearest_Ni_site_A": 2.4, "Bader_charge_e": -0.3}, "host_atoms_well_off_their_sites": 3, "over_the_lowest_form_eV": {"r²SCAN": 1.47}}, {"form": "D", "antisites": ["Ni on Si", "Si on Ni"], "atoms_between_sites": ["Ni"], "Ni_atom_farthest_off_a_site": {"neighbours_A": {"Si": [2.16, 2.27, 2.28, 2.31, 2.47, 2.67, 2.68, 2.76], "Ni": [2.43, 2.56, 2.57]}, "next_atom_beyond_those_A": 3.03, "Voronoi_volume_A3": 10.6, "from_the_nearest_Ni_site_A": 2.25, "Bader_charge_e": -0.47}, "host_atoms_well_off_their_sites": 3, "over_the_lowest_form_eV": {"r²SCAN": 1.68}}, {"form": "E", "antisites": ["Ni on Si", "Ni on Si", "Si on Ni"], "atoms_between_sites": ["Si"], "Ni_atom_farthest_off_a_site": {"neighbours_A": {"Si": [2.25, 2.52, 2.52, 2.65, 2.65, 2.67, 2.68], "Ni": [2.5, 2.51, 2.51]}, "next_atom_beyond_those_A": 3.42, "Voronoi_volume_A3": 13.8, "from_the_nearest_Ni_site_A": 2.27, "Bader_charge_e": -0.13}, "host_atoms_well_off_their_sites": 4, "over_the_lowest_form_eV": {"r²SCAN": 3.0}}, {"form": "F", "atoms_between_sites": ["Ni", "Ni"], "Ni_atom_farthest_off_a_site": {"neighbours_A": {"Si": [2.37, 2.37, 2.38, 2.39, 2.41, 2.41, 2.42, 2.43], "Ni": [2.66, 2.68, 2.7, 2.72, 2.75]}, "next_atom_beyond_those_A": 3.82, "Voronoi_volume_A3": 10.6, "from_the_nearest_Ni_site_A": 2.68, "Bader_charge_e": -0.22}, "host_atoms_well_off_their_sites": 2, "over_the_lowest_form_eV": {"r²SCAN": 3.05}}], "main_hops": [{"hop": 1, "between_forms": ["A", "B"], "atoms_that_move_A": [["Ni", 2.24], ["Si", 1.77]], "Ni_at_the_top": {"neighbours_A": {"Si": [2.15, 2.24, 2.24, 2.37], "Ni": [2.35, 2.4, 2.41]}, "next_atom_beyond_those_A": 3.03, "Voronoi_volume_A3": 12.7, "Bader_charge_e": -0.5}, "top_over_its_two_ends_eV": {"r²SCAN": [1.69, 0.24]}, "top_over_the_lowest_form_eV": {"r²SCAN": 1.69}}], "lowest_route_in_any_direction": {"hops_in_a_repeat": 2, "repeat_A": 3.8, "highest_hop": 1, "migration_barrier_eV": {"r²SCAN": 1.69, "PBEsol": 1.6, "RPBE": 1.4}}}], "at_the_interface": [{"defect": "the Ni interstitial", "searched": {"PET-MAD": {"starts": 331, "forms": 77, "paths": 437}, "r²SCAN": {"forms": 12, "paths": 9, "further_tops_looked_at": 28}}, "forms": [{"form": "A", "atoms_between_sites": ["Ni", "O", "O", "O", "O"], "Ni_atom_farthest_off_a_site": {"height_A": -1.57, "neighbours_A": {"Si": [2.22, 2.24, 2.24, 2.28, 2.44], "Ni": [2.57, 2.6, 2.63]}, "next_atom_beyond_those_A": 3.01, "Voronoi_volume_A3": 14.8, "from_the_nearest_Ni_site_A": 2.47, "Bader_charge_e": -0.47}, "host_atoms_well_off_their_sites": 1, "over_the_lowest_form_eV": {"r²SCAN": 0.0}}, {"form": "B", "atoms_between_sites": ["Ni", "O", "O", "O", "O"], "Ni_atom_farthest_off_a_site": {"height_A": -1.58, "neighbours_A": {"Si": [2.22, 2.23, 2.24, 2.27, 2.4], "Ni": [2.56, 2.6, 2.63]}, "next_atom_beyond_those_A": 3.01, "Voronoi_volume_A3": 14.6, "from_the_nearest_Ni_site_A": 2.51, "Bader_charge_e": -0.5}, "host_atoms_well_off_their_sites": 1, "over_the_lowest_form_eV": {"r²SCAN": 0.03}}, {"form": "C", "atoms_between_sites": ["Ni", "O", "O", "O", "O"], "Ni_atom_farthest_off_a_site": {"height_A": -1.6, "neighbours_A": {"Si": [2.21, 2.3, 2.32, 2.33, 2.73], "O": [2.32], "Ni": [2.45, 2.49, 2.53]}, "next_atom_beyond_those_A": 3.25, "Voronoi_volume_A3": 12.8, "from_the_nearest_Ni_site_A": 2.35, "Bader_charge_e": -0.26}, "host_atoms_well_off_their_sites": 1, "over_the_lowest_form_eV": {"r²SCAN": 0.21}}, {"form": "D", "atoms_between_sites": ["Ni"], "Ni_atom_farthest_off_a_site": {"height_A": -1.6, "neighbours_A": {"Si": [2.2, 2.3, 2.32, 2.33, 2.76], "O": [2.33], "Ni": [2.44, 2.49, 2.53]}, "next_atom_beyond_those_A": 3.21, "Voronoi_volume_A3": 12.7, "from_the_nearest_Ni_site_A": 2.37, "Bader_charge_e": -0.27}, "host_atoms_well_off_their_sites": 1, "over_the_lowest_form_eV": {"r²SCAN": 0.23}}, {"form": "E", "antisites": ["Ni on Si"], "atoms_between_sites": ["O", "O", "O", "O", "Si"], "Ni_atom_farthest_off_a_site": {"height_A": -3.7, "neighbours_A": {"Si": [2.34, 2.36, 2.48, 2.51, 2.52, 2.61, 2.86], "Ni": [2.42, 2.45, 2.49, 2.5]}, "next_atom_beyond_those_A": 3.64, "Voronoi_volume_A3": 12.2, "from_the_nearest_Ni_site_A": 2.26, "Bader_charge_e": -0.22}, "host_atoms_well_off_their_sites": 2, "over_the_lowest_form_eV": {"r²SCAN": 0.44}}, {"form": "F", "antisites": ["Ni on Si"], "atoms_between_sites": ["O", "O", "O", "O", "Si"], "Ni_atom_farthest_off_a_site": {"height_A": -3.72, "neighbours_A": {"Si": [2.34, 2.35, 2.48, 2.49, 2.53, 2.6, 2.89], "Ni": [2.41, 2.44, 2.49, 2.5]}, "next_atom_beyond_those_A": 3.63, "Voronoi_volume_A3": 12.2, "from_the_nearest_Ni_site_A": 2.24, "Bader_charge_e": -0.23}, "host_atoms_well_off_their_sites": 2, "over_the_lowest_form_eV": {"r²SCAN": 0.49}}, {"form": "G", "atoms_between_sites": ["Ni", "O"], "Ni_atom_farthest_off_a_site": {"height_A": -1.59, "neighbours_A": {"Si": [2.15, 2.24, 2.26, 2.28, 2.35, 2.5], "Ni": [2.51, 2.64, 2.65]}, "next_atom_beyond_those_A": 3.15, "Voronoi_volume_A3": 12.3, "from_the_nearest_Ni_site_A": 2.45, "Bader_charge_e": -0.63}, "host_atoms_well_off_their_sites": 1, "over_the_lowest_form_eV": {"r²SCAN": 0.68}}, {"form": "H", "atoms_between_sites": ["Ni"], "Ni_atom_farthest_off_a_site": {"height_A": -0.67, "neighbours_A": {"O": [2.1, 2.77], "Si": [2.18, 2.3, 2.55, 2.62], "Ni": [2.44]}, "next_atom_beyond_those_A": 3.11, "Voronoi_volume_A3": 15.2, "from_the_nearest_Ni_site_A": 2.41, "Bader_charge_e": -0.02}, "host_atoms_well_off_their_sites": 1, "over_the_lowest_form_eV": {"r²SCAN": 1.06}}, {"form": "I", "atoms_between_sites": ["Ni", "O", "O", "O", "O"], "Ni_atom_farthest_off_a_site": {"height_A": -0.81, "neighbours_A": {"O": [2.12, 2.24], "Si": [2.21, 2.34, 2.59, 2.69], "Ni": [2.38, 2.54]}, "next_atom_beyond_those_A": 2.93, "Voronoi_volume_A3": 13.1, "from_the_nearest_Ni_site_A": 2.27, "Bader_charge_e": -0.02}, "host_atoms_well_off_their_sites": 2, "over_the_lowest_form_eV": {"r²SCAN": 1.36}}, {"form": "J", "atoms_between_sites": ["Ni"], "Ni_atom_farthest_off_a_site": {"height_A": -0.73, "neighbours_A": {"O": [2.15], "Si": [2.2, 2.2, 2.34], "Ni": [2.34]}, "next_atom_beyond_those_A": 3.13, "Voronoi_volume_A3": 16.7, "from_the_nearest_Ni_site_A": 2.25, "Bader_charge_e": -0.16}, "host_atoms_well_off_their_sites": 1, "over_the_lowest_form_eV": {"r²SCAN": 1.43}}], "main_hops": [{"hop": 1, "between_forms": ["D", "J"], "atoms_that_move_A": [["Ni", 2.74]], "Ni_at_the_top": {"height_A": -0.81, "neighbours_A": {"O": [2.02], "Si": [2.2, 2.34], "Ni": [2.36]}, "next_atom_beyond_those_A": 2.88, "Voronoi_volume_A3": 16.2, "Bader_charge_e": 0.0}, "top_over_its_two_ends_eV": {"r²SCAN": [1.36, 0.15]}, "top_over_the_lowest_form_eV": {"r²SCAN": 1.58}}, {"hop": 2, "between_forms": ["G", "J"], "atoms_that_move_A": [["Ni", 1.74]], "Ni_at_the_top": {"height_A": -1.13, "neighbours_A": {"Si": [2.16, 2.18, 2.23, 2.54], "O": [2.17], "Ni": [2.4]}, "next_atom_beyond_those_A": 3.11, "Voronoi_volume_A3": 15.6, "Bader_charge_e": -0.27}, "top_over_its_two_ends_eV": {"r²SCAN": [0.98, 0.22]}, "top_over_the_lowest_form_eV": {"r²SCAN": 1.65}}, {"hop": 3, "between_forms": ["D", "H"], "atoms_that_move_A": [["Ni", 3.11]], "Ni_at_the_top": {"height_A": -0.94, "neighbours_A": {"O": [2.05, 2.58], "Si": [2.18, 2.28, 2.49], "Ni": [2.32]}, "next_atom_beyond_those_A": 2.83, "Voronoi_volume_A3": 15.6, "Bader_charge_e": -0.03}, "top_over_its_two_ends_eV": {"r²SCAN": [1.58, 0.75]}, "top_over_the_lowest_form_eV": {"r²SCAN": 1.81}}, {"hop": 4, "between_forms": ["I", "B"], "atoms_that_move_A": [["Ni", 2.82]], "Ni_at_the_top": {"height_A": -0.93, "neighbours_A": {"O": [2.04], "Si": [2.21, 2.23, 2.31], "Ni": [2.32, 2.66]}, "next_atom_beyond_those_A": 3.08, "Voronoi_volume_A3": 16.2, "Bader_charge_e": -0.14}, "top_over_its_two_ends_eV": {"r²SCAN": [0.46, 1.8]}, "top_over_the_lowest_form_eV": {"r²SCAN": 1.83}}], "lowest_route_along_[-101]": {"highest_hop": 4, "migration_barrier_eV": {"r²SCAN": 1.83, "PBEsol": 1.73, "RPBE": 1.72}}, "lowest_route_along_[1-21]": {"highest_hop": 4, "migration_barrier_eV": {"r²SCAN": 1.83, "PBEsol": 1.73, "RPBE": 1.72}}}], "result": {"in the perfect crystal": {"migration_barrier_eV": {"r²SCAN": 1.69, "PBEsol": 1.6, "RPBE": 1.4}}, "along [-101]": {"migration_barrier_eV": {"r²SCAN": 1.83, "PBEsol": 1.73, "RPBE": 1.72}}, "along [1-21]": {"migration_barrier_eV": {"r²SCAN": 1.83, "PBEsol": 1.73, "RPBE": 1.72}}, "segregation_energy_eV_negative_if_bound": {"r²SCAN": -1.65, "PBEsol": -1.39, "RPBE": -1.41}, "easiest_top_over_the_lowest_state_in_the_perfect_crystal_eV": {"r²SCAN": 0.17, "PBEsol": 0.34, "RPBE": 0.31}, "easiest_direction_less_the_perfect_crystal_eV": {"r²SCAN": 0.14, "PBEsol": 0.14, "RPBE": 0.32}, "agreement": "The methods agree on the sign. In r²SCAN, PBEsol and RPBE the migration barrier is higher along the interface. They span 0.18 eV, or 56% of the largest.", "with_the_segregation_energy_counted": {"about": "That difference plus the segregation energy is the change in the activation energy of the flux that this defect carries, while it's dilute and in equilibrium with the perfect crystal. A strongly bound one soon fills its sites, and then gains less. Another defect may carry more.", "easiest_direction_less_the_perfect_crystal_eV": {"r²SCAN": -1.52, "PBEsol": -1.25, "RPBE": -1.09}, "agreement": "The methods agree on the sign. In r²SCAN, PBEsol and RPBE that flux has a lower activation energy along the interface. They span 0.43 eV, or 28% of the largest."}, "log10_rates": {"about": "The common logarithm of (kT/h) exp(−E/kT), per second, with that migration barrier as E. The prefactor is assumed, and entropies and correlation are left out, so it may be off by a few powers of ten. It's for a defect that is already there.", "at_100_C": {"easiest direction": {"r²SCAN": -11.8, "PBEsol": -10.5, "RPBE": -10.3, "spread": 1.5}, "perfect crystal": {"r²SCAN": -9.9, "PBEsol": -8.7, "RPBE": -6.0, "spread": 3.9}}, "at_400_C": {"easiest direction": {"r²SCAN": -0.6, "PBEsol": 0.2, "RPBE": 0.3, "spread": 0.9}, "perfect crystal": {"r²SCAN": 0.5, "PBEsol": 1.2, "RPBE": 2.7, "spread": 2.2}}}}, "structures": {"of": "the Ni interstitial, at the interface, relaxed in r²SCAN", "cell_A": [[9.52, 3.2978, 0.0], [-7.616, 6.5957, 0.0], [-0.1953, -0.3357, 27.5296]], "interface_at_z_A": 13.76, "symbols": "Si Si Si Si Si Si Si Si Si Si Si Si Si Si Si Si Si Si O O O O O O O O Ni Ni Ni Ni Ni Ni Ni Si Si Si Si Si Si Si Si Si Si Si Si Si Si Si Si Si Si Si Si Si Si Si Si Si Si Si Si Si Si Si Si Si Si Si Si Si Si Si Si Si Si Si Si Si Si Si Si Si Si Si Si Si Si Si Si O O O O O O O O Si Si Si Si O O O O O O O O Si Si Si Si O O O O O O O O Si Si Si Si O O O O O O O O Si Si Si Si O O O O O O O O Si Si Si Si Ni Ni Ni Ni Ni Ni Ni Ni Ni Ni Ni Ni Ni Ni Ni Ni Ni Ni Ni Ni Ni Ni Ni Ni Ni Ni Ni Ni Ni Ni Ni", "lowest_form_A": [[0.15, 2.38, 25.32], [-0.93, 5.78, 24.53], [3.78, 1.88, 24.68], [2.15, 5.79, 25.29], [0.15, 8.96, 25.32], [5.96, 5.67, 25.54], [-5.51, 5.62, 25.4], [-1.65, 3.48, 26.82], [-3.66, 6.7, 26.82], [2.12, 3.44, 26.84], [0.16, 6.78, 26.8], [5.87, 3.31, 26.74], [3.95, 6.72, 26.77], [0.19, 0.18, 26.76], [-4.75, 6.44, 22.61], [-1.24, 3.28, 22.79], [-0.02, 7.9, 22.6], [3.39, 4.51, 22.95], [3.27, 1.29, 23.21], [-1.68, 4.64, 23.58], [7.64, 2.52, 23.68], [2.84, 5.8, 23.77], [3.87, 3.5, 24.17], [0.03, 6.48, 23.38], [-0.31, 2.35, 23.74], [-5.04, 5.41, 23.82], [-1.74, 1.22, 26.25], [-3.65, 4.5, 26.31], [2.08, 1.29, 26.14], [0.28, 4.61, 26.12], [-1.82, 7.69, 25.91], [4.02, 4.52, 26.15], [2.06, 7.89, 26.2], [2.33, 1.58, 0.86], [0.45, 4.87, 0.85], [-1.52, 8.12, 0.72], [4.23, 4.8, 0.84], [2.32, 8.16, 0.9], [-1.48, 1.57, 0.92], [-3.34, 4.88, 0.96], [0.45, 2.65, 2.44], [-1.47, 5.97, 2.43], [4.24, 2.66, 2.42], [2.32, 5.96, 2.4], [0.43, 9.25, 2.41], [6.16, 5.93, 2.4], [-5.29, 5.94, 2.39], [-3.36, 7.03, 3.99], [2.36, 3.74, 4.01], [0.45, 7.05, 3.98], [6.16, 3.74, 3.95], [4.26, 7.02, 3.96], [0.44, 0.44, 4.0], [-1.44, 3.75, 4.01], [2.37, 1.5, 5.47], [0.48, 4.85, 5.53], [-1.43, 8.13, 5.54], [4.26, 4.84, 5.49], [2.36, 8.14, 5.52], [-1.47, 1.55, 5.54], [-3.35, 4.83, 5.53], [-1.37, 5.94, 7.09], [4.3, 2.57, 7.07], [2.48, 5.99, 7.16], [0.45, 9.24, 7.08], [6.1, 5.98, 7.15], [-5.23, 5.77, 7.15], [0.47, 2.62, 7.08], [-3.31, 7.01, 8.59], [2.4, 3.67, 8.53], [0.51, 7.03, 8.65], [6.17, 3.72, 8.6], [4.3, 2.59, 11.52], [0.47, 0.42, 8.59], [-1.39, 3.73, 8.57], [0.49, 4.85, 10.17], [-1.35, 8.14, 10.26], [4.28, 5.02, 10.05], [2.6, 8.05, 10.18], [-1.38, 1.46, 10.16], [-3.41, 4.71, 10.18], [2.45, 1.5, 9.97], [-1.32, 5.91, 11.62], [3.58, 2.92, 13.85], [2.32, 5.87, 11.7], [8.11, 2.73, 11.74], [6.31, 5.89, 11.74], [4.12, 6.65, 13.65], [0.52, 2.6, 11.66], [4.56, 1.96, 14.75], [0.45, 5.15, 14.66], [-0.15, 0.06, 14.67], [5.33, 6.52, 14.75], [2.23, 3.11, 14.74], [-2.04, 6.07, 14.73], [6.84, 4.18, 14.87], [2.97, 7.55, 14.42], [1.26, 4.07, 15.59], [-2.33, 7.4, 15.62], [6.04, 5.37, 15.66], [2.58, 8.77, 15.42], [-3.21, 6.88, 16.86], [0.2, 3.08, 16.33], [1.65, 8.24, 16.62], [4.87, 4.63, 16.5], [2.2, 4.89, 16.63], [-0.93, 8.0, 16.16], [-2.44, 2.92, 16.56], [-5.58, 6.09, 16.02], [-4.64, 6.29, 17.32], [-1.06, 3.18, 17.35], [0.18, 8.22, 17.3], [3.57, 4.67, 17.47], [2.36, 0.81, 18.31], [-0.98, 4.67, 17.97], [7.47, 3.01, 18.07], [3.73, 5.89, 18.49], [3.5, 3.25, 18.22], [0.21, 7.01, 18.34], [-0.99, 2.09, 18.53], [-4.47, 4.88, 18.12], [2.97, 2.04, 19.16], [-0.36, 5.69, 19.05], [7.87, 4.08, 19.22], [4.3, 7.22, 19.19], [4.24, 1.54, 20.04], [0.89, 5.04, 19.87], [-0.51, 0.19, 20.17], [-4.19, 3.47, 20.35], [1.73, 2.55, 20.05], [-1.59, 6.1, 19.99], [6.55, 4.46, 20.09], [3.06, 8.04, 19.8], [1.11, 3.78, 20.88], [-2.47, 7.1, 20.89], [5.86, 5.46, 21.16], [2.3, 8.97, 20.87], [-3.47, 6.09, 21.69], [-0.37, 3.5, 21.44], [1.3, 8.0, 21.69], [4.61, 4.78, 21.93], [2.13, 4.02, 22.09], [-1.43, 7.98, 21.78], [-2.61, 2.57, 22.32], [-6.12, 6.46, 21.75], [-1.0, 5.19, 13.86], [8.11, 3.97, 13.83], [-5.18, 5.92, 11.78], [-1.31, 2.98, 13.13], [0.43, 0.47, 1.69], [-1.44, 3.76, 1.71], [-3.39, 7.07, 1.71], [2.34, 3.76, 1.73], [0.4, 7.07, 1.68], [6.14, 3.71, 1.63], [4.25, 7.01, 1.63], [-5.26, 5.9, 4.73], [0.45, 2.64, 4.77], [-1.44, 5.95, 4.76], [4.28, 2.63, 4.76], [2.35, 5.95, 4.74], [0.44, 9.25, 4.74], [6.16, 5.94, 4.74], [-3.22, 4.87, 7.81], [2.38, 1.45, 7.72], [0.53, 4.83, 7.83], [-1.4, 8.12, 7.87], [4.28, 4.72, 7.74], [2.3, 8.17, 7.8], [-1.45, 1.54, 7.83], [-1.37, 3.67, 10.8], [-3.26, 6.96, 10.84], [2.4, 3.73, 10.77], [0.58, 7.08, 10.92], [6.15, 3.78, 10.86], [4.38, 7.03, 11.44], [0.57, 0.4, 10.85], [2.46, 1.52, 12.19], [4.29, 7.01, 8.83], [4.14, 4.71, 12.45]], "top_of_the_easiest_route_A": [[0.15, 2.38, 25.32], [-0.93, 5.78, 24.53], [3.78, 1.88, 24.68], [2.15, 5.79, 25.29], [0.15, 8.96, 25.32], [5.96, 5.67, 25.54], [-5.51, 5.62, 25.4], [-1.65, 3.48, 26.82], [-3.66, 6.7, 26.82], [2.12, 3.44, 26.84], [0.16, 6.78, 26.8], [5.87, 3.31, 26.74], [3.95, 6.72, 26.77], [0.19, 0.18, 26.76], [-4.75, 6.44, 22.61], [-1.24, 3.28, 22.79], [-0.02, 7.9, 22.6], [3.39, 4.51, 22.95], [3.27, 1.29, 23.21], [-1.68, 4.64, 23.58], [7.64, 2.52, 23.68], [2.84, 5.8, 23.77], [3.87, 3.5, 24.17], [0.03, 6.48, 23.38], [-0.31, 2.35, 23.74], [-5.04, 5.41, 23.82], [-1.74, 1.22, 26.25], [-3.65, 4.5, 26.31], [2.08, 1.29, 26.14], [0.28, 4.61, 26.12], [-1.82, 7.69, 25.91], [4.02, 4.52, 26.15], [2.06, 7.89, 26.2], [2.31, 1.57, 0.86], [0.43, 4.86, 0.85], [-1.54, 8.12, 0.72], [4.2, 4.8, 0.84], [2.3, 8.16, 0.89], [-1.5, 1.56, 0.92], [-3.36, 4.88, 0.96], [0.42, 2.64, 2.44], [-1.5, 5.96, 2.42], [4.22, 2.64, 2.42], [2.3, 5.96, 2.39], [0.4, 9.24, 2.4], [6.14, 5.92, 2.39], [-5.31, 5.93, 2.39], [-3.4, 7.02, 3.99], [2.32, 3.72, 4.01], [0.41, 7.04, 3.97], [6.12, 3.73, 3.95], [4.22, 7.01, 3.95], [0.41, 0.43, 4.0], [-1.47, 3.74, 4.0], [2.33, 1.48, 5.5], [0.44, 4.84, 5.52], [-1.48, 8.12, 5.54], [4.22, 4.84, 5.46], [2.31, 8.12, 5.51], [-1.52, 1.54, 5.53], [-3.39, 4.82, 5.52], [-1.44, 5.94, 7.09], [4.24, 2.55, 7.08], [2.42, 5.96, 7.14], [0.39, 9.22, 7.08], [6.05, 5.96, 7.13], [-5.29, 5.77, 7.15], [0.42, 2.6, 7.09], [-3.37, 6.99, 8.6], [2.35, 3.67, 8.49], [0.44, 7.02, 8.64], [6.11, 3.71, 8.6], [4.13, 2.51, 11.57], [0.4, 0.39, 8.56], [-1.46, 3.71, 8.54], [0.41, 4.84, 10.14], [-1.46, 8.12, 10.28], [4.22, 4.98, 10.02], [2.5, 8.01, 10.15], [-1.5, 1.41, 10.15], [-3.49, 4.67, 10.16], [2.37, 1.46, 10.09], [-1.4, 5.88, 11.62], [3.95, 3.23, 14.18], [2.23, 5.84, 11.68], [8.02, 2.7, 11.76], [6.23, 5.85, 11.74], [4.14, 6.71, 13.64], [0.44, 2.55, 11.53], [4.75, 1.97, 14.8], [0.5, 5.06, 14.63], [-0.15, 0.06, 14.68], [5.37, 6.58, 14.74], [2.39, 3.08, 14.86], [-1.94, 6.04, 14.78], [6.87, 4.23, 14.91], [2.98, 7.56, 14.45], [1.29, 4.04, 15.62], [-2.2, 7.36, 15.66], [6.06, 5.44, 15.66], [2.61, 8.8, 15.43], [-3.15, 6.89, 16.87], [0.23, 3.04, 16.33], [1.74, 8.29, 16.69], [4.86, 4.68, 16.47], [2.19, 4.9, 16.66], [-0.81, 7.94, 16.21], [-2.43, 2.97, 16.58], [-5.52, 6.13, 15.99], [-4.6, 6.32, 17.3], [-1.03, 3.21, 17.36], [0.28, 8.25, 17.36], [3.59, 4.71, 17.49], [2.38, 0.87, 18.26], [-0.89, 4.72, 17.92], [7.51, 3.06, 18.07], [3.75, 5.94, 18.48], [3.55, 3.28, 18.24], [0.28, 7.06, 18.43], [-0.98, 2.15, 18.56], [-4.46, 4.93, 18.12], [3.0, 2.07, 19.16], [-0.32, 5.72, 19.07], [7.88, 4.13, 19.23], [4.31, 7.27, 19.2], [4.25, 1.54, 20.03], [0.9, 5.05, 19.9], [-0.52, 0.23, 20.2], [-4.2, 3.5, 20.37], [1.75, 2.57, 20.03], [-1.59, 6.09, 19.97], [6.54, 4.5, 20.07], [3.06, 8.08, 19.79], [1.11, 3.78, 20.89], [-2.46, 7.09, 20.88], [5.85, 5.49, 21.16], [2.3, 8.99, 20.88], [-3.47, 6.09, 21.68], [-0.37, 3.48, 21.44], [1.3, 8.01, 21.68], [4.6, 4.79, 21.92], [2.13, 4.0, 22.11], [-1.42, 7.97, 21.77], [-2.61, 2.57, 22.31], [-6.12, 6.48, 21.75], [-0.96, 5.15, 13.84], [8.11, 3.97, 13.83], [-5.28, 5.94, 11.68], [-1.36, 2.95, 13.08], [0.4, 0.46, 1.7], [-1.46, 3.75, 1.71], [-3.41, 7.06, 1.7], [2.32, 3.75, 1.73], [0.38, 7.06, 1.67], [6.12, 3.7, 1.63], [4.22, 7.01, 1.63], [-5.3, 5.89, 4.72], [0.42, 2.62, 4.78], [-1.49, 5.94, 4.76], [4.24, 2.62, 4.76], [2.31, 5.94, 4.72], [0.4, 9.24, 4.74], [6.13, 5.93, 4.72], [-3.29, 4.85, 7.79], [2.33, 1.44, 7.76], [0.46, 4.82, 7.8], [-1.47, 8.1, 7.88], [4.24, 4.71, 7.71], [2.24, 8.14, 7.78], [-1.52, 1.52, 7.82], [-1.45, 3.64, 10.78], [-3.36, 6.92, 10.88], [2.34, 3.74, 10.69], [0.49, 7.06, 10.92], [6.03, 3.74, 10.87], [4.29, 6.99, 11.43], [0.47, 0.36, 10.81], [2.23, 2.85, 12.83], [4.23, 7.0, 8.84], [4.1, 4.72, 12.52]]}, "notes_on_the_results": {"doubts": ["For the Ni interstitial, in the perfect crystal: its route in any direction passes a form with an atom on another element's site, and such routes weren't sought systematically."]}, "run_times": ["search for forms and paths on the learned potential PET-MAD (180 atoms): 10,709 s on 16 vCPUs (Intel Xeon).", "r²SCAN relaxations of forms, paths and saddles in the DFT code, 37 runs (97 to 180 atoms): 108 to 4,717 s each on 8 vCPUs (AMD EPYC, AMD EPYC 9755, Intel Xeon, Intel Xeon 6975P-C).", "search for forms and paths on the learned potential PET-MAD, 15 runs (97 to 180 atoms): 4 to 3,344 s each on 8 vCPUs (AMD EPYC, Intel Xeon).", "r²SCAN single point, with a search for lower electronic states, in the DFT code, 14 runs (180 atoms): 44 to 62 s each on one H100.", "PBEsol stresses of the perfect crystal, for its lattice, in the DFT code (3 atoms): 6 s on 16 vCPUs (AMD EPYC).", "PBEsol single point, with a search for lower electronic states, in the DFT code, 4 runs (180 atoms): 24 to 29 s each on one H100.", "RPBE stresses of the perfect crystal, for its lattice, in the DFT code (3 atoms): 6 s on 16 vCPUs (AMD EPYC).", "RPBE single point, with a search for lower electronic states, in the DFT code, 4 runs (180 atoms): 26 to 32 s each on one H100.", "r²SCAN single point, with a search for lower electronic states, in the DFT code (179 atoms): 611 s on 16 vCPUs (AMD EPYC).", "PBEsol single point, with a search for lower electronic states, in the DFT code (179 atoms): 1,448 s on 16 vCPUs (Intel Xeon).", "RPBE single point, with a search for lower electronic states, in the DFT code (179 atoms): 402 s on 16 vCPUs (Intel Xeon).", "r²SCAN single point, with a search for lower electronic states, in the DFT code, 8 runs (96 to 97 atoms): 420 to 599 s each on 8 vCPUs (AMD EPYC).", "PBEsol single point, with a search for lower electronic states, in the DFT code, 3 runs (96 to 97 atoms): 274 to 328 s each on 8 vCPUs (AMD EPYC, Intel Xeon).", "RPBE single point, with a search for lower electronic states, in the DFT code, 3 runs (96 to 97 atoms): 327 to 414 s each on 8 vCPUs (AMD EPYC)."]}